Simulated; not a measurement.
{"formula": "Ti3TaMn8", "space_group": "P3m1", "property": "altermagnetism and spin splitting", "method": {"name": "r²SCAN", "program": "dft", "known_error": "Its classing of a given order agreed with a second analysis for all 137 antiferromagnets in our tests, so it is as sure as the calculated order and structure."}, "notes": ["The values leave out spin–orbit coupling.", "The remaining notes are on the crystal's structure and ground state.", "r²SCAN can give a metal moments that are too large, or that the real one lacks, and can choose the wrong order."], "caution": "The crystal's structure or ground state is in some doubt; see the notes after the results.", "values": {"is_altermagnet": false, "largest_spin_moment_within_a_sphere_μB": 2.87}, "structure": {"cell": {"a": 4.985, "c": 7.923}, "sites": [["Ti", "1a", 0, 0, 0], ["Ti", "1a", 0, 0, 0.3601], ["Ti", "1b", "1/3", "2/3", 0.497], ["Ta", "1b", "1/3", "2/3", 0.8593], ["Mn", "1c", "2/3", "1/3", 0.4296], ["Mn", "1c", "2/3", "1/3", 0.9298], ["Mn", "3d", 0.4948, 0.5052, 0.1795], ["Mn", "3d", 0.8385, 0.1615, 0.6793]], "relaxed_in": "r²SCAN", "starting_structure": "a guess, made by putting other elements into another crystal's structure, and relaxing or resizing it with learned potentials"}, "ground_state": {"method": "r²SCAN", "program": "dft", "energy_above_hull_meV_per_atom": 0, "magnetic_order": "antiferromagnetic"}, "notes_on_the_results": {"notes": ["In the calculated order, spins are opposed in 2/3 of the Mn3–Mn3 pairs at 2.41 Å and in 2/3 of the Mn4–Mn4 pairs at 2.42 Å. An element's sites are numbered as they come in the structure. The real crystal's pattern can be another.", "It isn't an altermagnet, since a translation takes one spin's atoms to the other's, which makes the two spins' bands the same at every k-point. None of the orders that were searched is one.", "The remaining notes are on the crystal's structure and ground state.", "A non-collinear magnetic order, of which none was calculated, is likely to be lower.", "In its magnetic order, a distortion strains the crystal by up to 1.5% and shifts atoms by up to 0.09 Å, which is averaged out in the structure that is given."]}}